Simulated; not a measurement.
{"material": "P4/nmm LaOBr(001) on P-3m1 CaCd₂Sb₂(0001)", "family": "junctions of semiconductors and insulators", "design": {"substrate": "CaCd2Sb2", "film": "LaOBr", "fit": 1}, "method": "One abrupt interface between two stoichiometric slabs in vacuum, at 0 K, with the film strained to the substrate. Indices are on the axes of each space group's standard setting. Each crystal was relaxed beforehand in r²SCAN+rVV10 in VASP. The learned potential PET-MAD ranked its faces and endings, and with D3 chose the arrangement, and but for magnetic metals and some other magnets set the film's thinning and inner displacements and each slab's far face, which DFT holds as they are. r²SCAN+rVV10 in our DFT code (PAW, 480 eV, dipole correction) relaxed up to 6 Å on each side of the interface, and the same atoms of each slab alone, for up to three pairs of endings. The values are those of the pair with the highest work of separation less the cost of its two cuts, which is the potential's less what the bare slabs gain in DFT. Band edges are those of the unstrained bulk crystals in HSE06, plus any spin–orbit shift from r²SCAN in VASP, lined up by the atoms' potentials in each slab's middle, and followed to the interface along any field there.", "check_against_measurements": {"summary": "The valence offsets were compared with published measurements on 103 pairs, whatever face was measured, and the conduction offsets on 40, many of them derived from measured gaps. They were 0.91 and 0.93 eV off (root mean square). Half of the valence offsets were within 0.38 eV, but 19 missed by over 1 eV, and the worst by 3.9 eV. Sorted afterwards, those with a face that is said to be made neutral by a partly filled plane, or with a warning of a field, did no better than predicting no change, and those with a gap of over 6 eV were about 1.2 eV off. The work and the dipole are unchecked. About a fifth of the library was added after this comparison: most of its magnets, ordered alloys and semimetals, every crystal of over 24 atoms, and those with Pr, Nd or a noble gas.", "properties": {"valence offset": {"bar": "missed, with a mean error in a change of 0.92 eV, against a bar of 0.35 and 1.76 for predicting no change", "least_change_taken_as_resolved": "0.95 eV"}, "conduction offset": {"bar": "missed, with a mean error in a change of 0.70 eV, against a bar of 0.35 and 1.42 for predicting no change", "least_change_taken_as_resolved": "0.95 eV"}}}, "warnings": ["Nothing tests how far the two crystals would react in time, or whether this interface could be grown. Other faces, endings or oxygen contents can give very different values."], "substrate": {"formula": "CaCd2Sb2", "space_group": "P-3m1", "lattice_lengths_A": [4.666, 4.666, 7.579], "face": "(0001)", "cells_in_the_ending": 1, "outer_planes_before_relaxing": "Cd, Sb at 1.0 Å, Ca at 2.8 Å", "on_the_relaxed_bare_face": "each element's outermost atom lies at a depth of 0.0 Å for Cd, 0.6 Å for Sb and 2.5 Å for Ca", "hse06_gap_eV": 0.58, "r2scan_rvv10_gap_without_spin_orbit_coupling_eV": 0.54, "spin_orbit_coupling_included": true, "bare_ionisation_energy_eV": 4.0, "bare_electron_affinity_eV": 3.42}, "film": {"formula": "LaOBr", "space_group": "P4/nmm", "lattice_lengths_A": [4.143, 4.143, 7.401], "face": "(001)", "cells_in_the_ending": 1, "outer_planes_before_relaxing": "Br, La at 1.5 Å, O₂ at 2.7 Å", "on_the_relaxed_bare_face": "each element's outermost atom lies at a depth of 0.0 Å for Br, 1.6 Å for La and 2.8 Å for O", "note": "The lattice lengths are the unstrained crystal's, and the bare levels the strained film's.", "hse06_gap_eV": 5.02, "r2scan_rvv10_gap_without_spin_orbit_coupling_eV": 4.18, "spin_orbit_coupling_included": true, "bare_ionisation_energy_eV": 7.62, "bare_electron_affinity_eV": 2.59}, "fit": "8 cells of LaOBr(001) on 7 of CaCd₂Sb₂(0001), with [010] along [1-100], in 132.0 Å² and 249 atoms; the film is strained by −1.5% and −2.5% in the plane and +3.4% along its normal", "values": {"valence_offset_eV": -4.09, "conduction_offset_eV": 0.36, "work_of_separation_J_per_m2": 0.29, "shortest_distance_across_A": 3.08, "interface_dipole_eV": -0.48, "alignment": "straddling (type I), with the lower conduction edge in CaCd₂Sb₂ and the higher valence edge in CaCd₂Sb₂"}, "standard_errors": {}, "definitions": {"valence_offset_eV": "The film's valence edge less the substrate's.", "conduction_offset_eV": "The film's conduction edge less the substrate's.", "work_of_separation_J_per_m2": "The energy to part the interface into two relaxed slabs, with the film still strained.", "shortest_distance_across_A": "The shortest distance between an atom of the substrate and one of the film.", "interface_dipole_eV": "How far joining raises the film's levels against the substrate's, from where a common vacuum level puts them."}, "search": ["the learned potential PET-MAD, with D3's dispersion, relaxed 32 placings, and has a work of separation of 0.34 J/m² for this one", "CaCd₂Sb₂ ends, before relaxing and in one cell of its face, in Cd, Sb at 1.0 Å, Ca at 2.8 Å", "LaOBr ends, before relaxing and in one cell of its face, in Br, La at 1.5 Å, O₂ at 2.7 Å"], "other_endings": [], "bonding": "shortest distance across 3.08 Å (Br–Cd, the film's atom first); contacts within 1.17 times their covalent radii and 0.7 Å of both atoms' shortest: Br–Cd 1.5 per nm² at 3.08–3.09 Å", "structure": {"cell_A": [[0.0, 8.081, 0.0], [-16.33, -4.041, 0.0], [0.0, 0.0, 57.6]], "symbols": "Cd Sb Ca Sb Cd Cd Sb Ca Sb Cd Cd Sb Ca Sb Cd Cd Sb Ca Sb Cd Cd Sb Ca Sb Cd Cd Sb Ca Sb Cd Cd Sb Ca Sb Cd Cd Sb Ca Sb Cd Cd Sb Ca Sb Cd Cd Sb Ca Sb Cd Cd Sb Ca Sb Cd Cd Sb Ca Sb Cd Cd Sb Ca Sb Cd Cd Sb Ca Sb Cd Cd Sb Ca Sb Cd Cd Sb Ca Sb Cd Cd Sb Ca Sb Cd Cd Sb Ca Sb Cd Cd Sb Ca Sb Cd Cd Sb Ca Sb Cd Cd Sb Ca Sb Cd Br La O O La Br Br La O O La Br Br La O O La Br Br La O O La Br Br La O O La Br Br La O O La Br Br La O O La Br Br La O O La Br Br La O O La Br Br La O O La Br Br La O O La Br Br La O O La Br Br La O O La Br Br La O O La Br Br La O O La Br Br La O O La Br Br La O O La Br Br La O O La Br Br La O O La Br Br La O O La Br Br La O O La Br Br La O O La Br Br La O O La Br Br La O O La Br", "substrate_atoms": 105, "positions_from_the_learned_potential_A": [[-11.67, 1.35, 6.74], [-14.0, 2.7, 7.29], [-14.0, 0.0, 9.25], [-11.66, 1.35, 11.02], [-14.0, 2.69, 12.04], [-11.66, 1.35, 14.0], [-14.0, 2.69, 15.01], [-14.0, 0.0, 16.81], [-11.66, 1.35, 18.6], [-14.0, 2.69, 19.61], [-11.66, 1.35, 21.58], [-14.0, 2.7, 22.56], [-14.0, 0.01, 24.37], [-11.69, 1.35, 26.25], [-14.01, 2.71, 26.96], [-7.0, 1.35, 6.74], [-9.33, 2.7, 7.29], [-9.33, 0.0, 9.25], [-7.0, 1.35, 11.02], [-9.33, 2.69, 12.04], [-7.0, 1.35, 14.0], [-9.33, 2.69, 15.01], [-9.33, -0.0, 16.81], [-7.0, 1.35, 18.6], [-9.33, 2.69, 19.61], [-7.0, 1.35, 21.58], [-9.33, 2.69, 22.56], [-9.34, 0.0, 24.37], [-7.05, 1.35, 26.23], [-9.37, 2.7, 26.97], [-9.33, 5.39, 6.74], [-11.67, -1.34, 7.29], [-11.66, 4.04, 9.25], [-9.33, 5.39, 11.02], [-11.66, -1.35, 12.04], [-9.33, 5.39, 14.0], [-11.66, -1.35, 15.01], [-11.66, 4.04, 16.81], [-9.33, 5.39, 18.6], [-11.66, -1.35, 19.61], [-9.33, 5.39, 21.58], [-11.67, -1.35, 22.56], [-11.65, 4.03, 24.38], [-9.3, 5.39, 26.24], [-11.64, -1.34, 26.94], [-2.33, 1.35, 6.74], [-4.67, 2.7, 7.29], [-4.67, 0.0, 9.25], [-2.33, 1.35, 11.02], [-4.67, 2.69, 12.04], [-2.33, 1.35, 14.0], [-4.67, 2.69, 15.01], [-4.67, -0.0, 16.81], [-2.33, 1.35, 18.6], [-4.67, 2.69, 19.61], [-2.33, 1.35, 21.58], [-4.67, 2.69, 22.56], [-4.68, -0.01, 24.38], [-2.36, 1.36, 26.22], [-4.71, 2.7, 26.94], [-4.67, 5.39, 6.74], [-7.0, -1.34, 7.29], [-7.0, 4.04, 9.25], [-4.67, 5.39, 11.02], [-7.0, -1.35, 12.04], [-4.67, 5.39, 14.0], [-7.0, -1.35, 15.01], [-7.0, 4.04, 16.81], [-4.67, 5.39, 18.6], [-7.0, -1.35, 19.61], [-4.67, 5.39, 21.58], [-7.0, -1.35, 22.56], [-6.99, 4.05, 24.38], [-4.65, 5.39, 26.25], [-6.97, -1.34, 26.97], [-14.0, -2.69, 6.74], [-0.0, 2.7, 7.29], [-16.33, -4.04, 9.25], [-14.0, -2.69, 11.02], [-0.0, 2.69, 12.04], [-14.0, -2.69, 14.0], [-0.0, 2.69, 15.01], [0.0, 0.0, 16.81], [-14.0, -2.69, 18.6], [-0.0, 2.69, 19.61], [-14.0, -2.69, 21.58], [-0.0, 2.69, 22.56], [-0.0, 8.07, 24.37], [-13.99, -2.68, 26.22], [-0.01, 2.69, 26.9], [-0.0, 5.39, 6.74], [-2.34, 6.74, 7.29], [-2.33, 4.04, 9.25], [-0.0, 5.39, 11.02], [-2.33, 6.73, 12.04], [-0.0, 5.39, 14.0], [-2.33, 6.73, 15.01], [-2.33, 4.04, 16.81], [-0.0, 5.39, 18.6], [-2.33, 6.73, 19.61], [-0.0, 5.39, 21.58], [-2.34, 6.74, 22.56], [-2.34, 4.05, 24.37], [-0.01, 5.39, 26.26], [-2.33, 6.75, 26.96], [-12.23, 1.15, 50.86], [-10.18, 3.17, 49.24], [-10.18, 1.15, 48.0], [-12.22, 3.17, 48.01], [-12.23, 1.15, 46.77], [-10.19, 3.17, 45.24], [-12.23, 1.15, 43.12], [-10.19, 3.17, 41.58], [-10.19, 1.15, 40.35], [-12.23, 3.17, 40.36], [-12.23, 1.15, 39.12], [-10.19, 3.17, 37.59], [-12.23, 1.15, 35.47], [-10.19, 3.17, 33.97], [-10.18, 1.15, 32.72], [-12.22, 3.17, 32.71], [-12.24, 1.14, 31.52], [-10.13, 3.15, 29.85], [-12.23, -2.89, 50.86], [-10.18, -0.87, 49.24], [-10.18, 5.19, 48.0], [-12.22, -0.87, 48.01], [-12.23, -2.89, 46.77], [-10.19, -0.87, 45.24], [-12.23, -2.89, 43.12], [-10.19, -0.87, 41.58], [-10.19, 5.19, 40.35], [-12.23, -0.87, 40.36], [-12.23, -2.89, 39.12], [-10.19, -0.87, 37.59], [-12.23, -2.89, 35.47], [-10.18, -0.87, 33.98], [-10.19, 5.19, 32.71], [-12.23, -0.87, 32.73], [-12.23, -2.88, 31.51], [-10.25, -0.87, 29.85], [-16.31, 1.15, 50.86], [-14.27, 3.17, 49.24], [-14.26, 1.15, 48.0], [-16.31, 3.17, 48.01], [-16.31, 1.15, 46.77], [-14.27, 3.17, 45.24], [-16.31, 1.15, 43.12], [-14.27, 3.17, 41.58], [-14.27, 1.15, 40.35], [-16.31, 3.17, 40.36], [-16.31, 1.15, 39.12], [-14.27, 3.17, 37.59], [-16.31, 1.15, 35.47], [-14.27, 3.17, 33.98], [-14.27, 1.15, 32.73], [-16.31, 3.18, 32.71], [-16.31, 1.14, 31.52], [-14.26, 3.14, 29.86], [-16.31, -2.89, 50.86], [-14.27, -0.87, 49.24], [-14.26, -2.89, 48.0], [-16.31, -0.87, 48.01], [-16.31, -2.89, 46.77], [-14.27, -0.87, 45.24], [-16.31, -2.89, 43.12], [-14.27, -0.87, 41.58], [-14.27, -2.89, 40.35], [-16.31, -0.87, 40.36], [-16.31, -2.89, 39.12], [-14.27, -0.87, 37.59], [-16.31, -2.89, 35.47], [-14.27, -0.87, 33.99], [-14.27, -2.89, 32.71], [-16.31, -0.87, 32.74], [-16.31, -2.88, 31.52], [-14.29, -0.84, 29.86], [-4.06, 5.19, 50.86], [-2.02, 7.21, 49.24], [-2.02, 5.19, 48.0], [-4.06, -0.87, 48.01], [-4.06, 5.19, 46.77], [-2.02, 7.21, 45.24], [-4.06, 5.19, 43.12], [-2.02, 7.21, 41.58], [-2.02, 5.19, 40.35], [-4.06, -0.87, 40.36], [-4.06, 5.19, 39.12], [-2.02, 7.21, 37.59], [-4.06, 5.19, 35.47], [-2.02, 7.21, 33.98], [-2.02, 5.19, 32.73], [-4.06, -0.87, 32.71], [-4.06, 5.18, 31.52], [-2.05, 7.18, 29.86], [-4.06, 1.15, 50.86], [-2.02, 3.17, 49.24], [-2.02, 1.15, 48.0], [-4.06, 3.17, 48.01], [-4.06, 1.15, 46.77], [-2.02, 3.17, 45.24], [-4.06, 1.15, 43.12], [-2.02, 3.17, 41.58], [-2.02, 1.15, 40.35], [-4.06, 3.17, 40.36], [-4.06, 1.15, 39.12], [-2.02, 3.17, 37.59], [-4.06, 1.15, 35.47], [-2.02, 3.17, 33.99], [-2.02, 1.15, 32.71], [-4.06, 3.17, 32.73], [-4.06, 1.16, 31.51], [-1.99, 3.2, 29.86], [-8.15, 5.19, 50.86], [-6.1, -0.87, 49.24], [-6.1, 5.19, 48.0], [-8.14, -0.87, 48.01], [-8.14, 5.19, 46.77], [-6.1, -0.87, 45.24], [-8.15, 5.19, 43.12], [-6.1, -0.87, 41.58], [-6.1, 5.19, 40.35], [-8.15, -0.87, 40.36], [-8.15, 5.19, 39.12], [-6.1, -0.87, 37.59], [-8.15, 5.19, 35.47], [-6.1, -0.87, 33.98], [-6.1, 5.19, 32.72], [-8.15, -0.87, 32.72], [-8.15, 5.19, 31.51], [-6.17, -0.89, 29.85], [-8.15, 1.15, 50.86], [-6.1, 3.17, 49.24], [-6.1, 1.15, 48.0], [-8.14, 3.17, 48.01], [-8.14, 1.15, 46.77], [-6.1, 3.17, 45.24], [-8.15, 1.15, 43.12], [-6.1, 3.17, 41.58], [-6.1, 1.15, 40.35], [-8.15, 3.17, 40.36], [-8.15, 1.15, 39.12], [-6.1, 3.17, 37.59], [-8.15, 1.15, 35.47], [-6.11, 3.17, 33.98], [-6.1, 1.15, 32.71], [-8.14, 3.17, 32.72], [-8.15, 1.15, 31.51], [-6.05, 3.17, 29.85]], "relaxed_positions_A": [[-11.67, 1.35, 6.74], [-14.0, 2.7, 7.29], [-14.0, 0.0, 9.25], [-11.66, 1.35, 11.02], [-14.0, 2.69, 12.04], [-11.66, 1.35, 14.0], [-14.0, 2.69, 15.01], [-14.0, 0.0, 16.81], [-11.66, 1.35, 18.6], [-14.0, 2.69, 19.61], [-11.66, 1.35, 21.58], [-14.0, 2.69, 22.58], [-14.0, 0.0, 24.36], [-11.69, 1.33, 26.31], [-14.01, 2.69, 26.9], [-7.0, 1.35, 6.74], [-9.33, 2.7, 7.29], [-9.33, 0.0, 9.25], [-7.0, 1.35, 11.02], [-9.33, 2.69, 12.04], [-7.0, 1.35, 14.0], [-9.33, 2.69, 15.01], [-9.33, 0.0, 16.81], [-7.0, 1.35, 18.6], [-9.33, 2.69, 19.61], [-7.0, 1.35, 21.58], [-9.33, 2.69, 22.58], [-9.34, -0.01, 24.36], [-7.03, 1.34, 26.28], [-9.36, 2.69, 26.9], [-9.33, 5.39, 6.74], [-11.67, -1.34, 7.29], [-11.66, 4.04, 9.25], [-9.33, 5.39, 11.02], [-11.66, -1.35, 12.04], [-9.33, 5.39, 14.0], [-11.66, -1.35, 15.01], [-11.66, 4.04, 16.81], [-9.33, 5.39, 18.6], [-11.66, -1.35, 19.61], [-9.33, 5.39, 21.58], [-11.66, -1.35, 22.58], [-11.66, 4.02, 24.37], [-9.3, 5.38, 26.27], [-11.64, -1.37, 26.87], [-2.33, 1.35, 6.74], [-4.67, 2.7, 7.29], [-4.67, 0.0, 9.25], [-2.33, 1.35, 11.02], [-4.67, 2.69, 12.04], [-2.33, 1.35, 14.0], [-4.67, 2.69, 15.01], [-4.67, 0.0, 16.81], [-2.33, 1.35, 18.6], [-4.67, 2.69, 19.61], [-2.33, 1.35, 21.58], [-4.67, 2.69, 22.58], [-4.67, -0.02, 24.37], [-2.35, 1.34, 26.25], [-4.69, 2.67, 26.87], [-4.67, 5.39, 6.74], [-7.0, -1.34, 7.29], [-7.0, 4.04, 9.25], [-4.67, 5.39, 11.02], [-7.0, -1.35, 12.04], [-4.67, 5.39, 14.0], [-7.0, -1.35, 15.01], [-7.0, 4.04, 16.81], [-4.67, 5.39, 18.6], [-7.0, -1.35, 19.61], [-4.67, 5.39, 21.58], [-7.0, -1.35, 22.58], [-6.99, 4.03, 24.37], [-4.64, 5.37, 26.3], [-6.97, -1.35, 26.9], [-14.0, -2.69, 6.74], [-0.0, 2.7, 7.29], [-16.33, -4.04, 9.25], [-14.0, -2.69, 11.02], [0.0, 2.69, 12.04], [-14.0, -2.69, 14.0], [0.0, 2.69, 15.01], [0.0, 0.0, 16.81], [-14.0, -2.69, 18.6], [0.0, 2.69, 19.61], [-14.0, -2.69, 21.58], [0.0, 2.69, 22.59], [-0.0, 8.05, 24.37], [-13.98, -2.7, 26.25], [-0.0, 2.67, 26.85], [-0.0, 5.39, 6.74], [-2.34, 6.74, 7.29], [-2.33, 4.04, 9.25], [0.0, 5.39, 11.02], [-2.33, 6.73, 12.04], [0.0, 5.39, 14.0], [-2.33, 6.73, 15.01], [-2.33, 4.04, 16.81], [0.0, 5.39, 18.6], [-2.33, 6.73, 19.61], [0.0, 5.39, 21.58], [-2.33, 6.73, 22.58], [-2.33, 4.04, 24.36], [-0.0, 5.37, 26.32], [-2.32, 6.73, 26.9], [-12.23, 1.18, 50.9], [-10.18, 3.19, 49.28], [-10.18, 1.18, 48.05], [-12.22, 3.19, 48.05], [-12.23, 1.18, 46.81], [-10.19, 3.19, 45.29], [-12.23, 1.17, 43.16], [-10.19, 3.19, 41.63], [-10.19, 1.17, 40.4], [-12.23, 3.19, 40.4], [-12.23, 1.17, 39.17], [-10.19, 3.19, 37.64], [-12.23, 1.17, 35.51], [-10.19, 3.19, 33.97], [-10.19, 1.17, 32.74], [-12.23, 3.2, 32.74], [-12.23, 1.17, 31.51], [-10.17, 3.19, 29.93], [-12.23, -2.86, 50.9], [-10.18, -0.85, 49.28], [-10.18, 5.22, 48.05], [-12.22, -0.85, 48.05], [-12.23, -2.87, 46.81], [-10.19, -0.85, 45.29], [-12.23, -2.87, 43.16], [-10.19, -0.85, 41.63], [-10.19, 5.21, 40.4], [-12.23, -0.85, 40.4], [-12.23, -2.87, 39.17], [-10.19, -0.85, 37.64], [-12.23, -2.87, 35.51], [-10.18, -0.85, 33.98], [-10.19, 5.21, 32.74], [-12.23, -0.85, 32.75], [-12.23, -2.86, 31.52], [-10.2, -0.84, 29.93], [-16.31, 1.18, 50.9], [-14.27, 3.19, 49.28], [-14.26, 1.18, 48.05], [-16.31, 3.19, 48.05], [-16.31, 1.18, 46.81], [-14.27, 3.19, 45.29], [-16.31, 1.17, 43.16], [-14.27, 3.19, 41.63], [-14.27, 1.17, 40.4], [-16.31, 3.19, 40.4], [-16.31, 1.17, 39.17], [-14.27, 3.19, 37.64], [-16.31, 1.17, 35.51], [-14.27, 3.19, 33.97], [-14.27, 1.17, 32.75], [-16.31, 3.2, 32.74], [-16.31, 1.17, 31.51], [-14.26, 3.19, 29.94], [-16.31, -2.86, 50.9], [-14.27, -0.85, 49.28], [-14.26, -2.87, 48.05], [-16.31, -0.85, 48.05], [-16.31, -2.87, 46.81], [-14.27, -0.85, 45.29], [-16.31, -2.87, 43.16], [-14.27, -0.85, 41.63], [-14.27, -2.87, 40.4], [-16.31, -0.85, 40.4], [-16.31, -2.87, 39.17], [-14.27, -0.85, 37.64], [-16.31, -2.87, 35.51], [-14.27, -0.84, 33.98], [-14.27, -2.87, 32.74], [-16.31, -0.85, 32.76], [-16.31, -2.86, 31.52], [-14.28, -0.83, 29.93], [-4.06, 5.22, 50.9], [-2.02, 7.24, 49.28], [-2.02, 5.22, 48.05], [-4.06, -0.85, 48.05], [-4.06, 5.22, 46.81], [-2.02, 7.23, 45.29], [-4.06, 5.21, 43.16], [-2.02, 7.23, 41.63], [-2.02, 5.21, 40.4], [-4.06, -0.85, 40.4], [-4.06, 5.21, 39.17], [-2.02, 7.23, 37.64], [-4.06, 5.21, 35.51], [-2.02, 7.23, 33.97], [-2.02, 5.22, 32.75], [-4.06, -0.85, 32.74], [-4.06, 5.21, 31.51], [-2.03, 7.23, 29.94], [-4.06, 1.18, 50.9], [-2.02, 3.19, 49.28], [-2.02, 1.18, 48.05], [-4.06, 3.19, 48.05], [-4.06, 1.18, 46.81], [-2.02, 3.19, 45.29], [-4.06, 1.17, 43.16], [-2.02, 3.19, 41.63], [-2.02, 1.17, 40.4], [-4.06, 3.19, 40.4], [-4.06, 1.17, 39.17], [-2.02, 3.19, 37.64], [-4.06, 1.17, 35.51], [-2.02, 3.2, 33.98], [-2.02, 1.17, 32.74], [-4.06, 3.19, 32.75], [-4.06, 1.18, 31.52], [-2.01, 3.21, 29.93], [-8.15, 5.22, 50.9], [-6.1, -0.85, 49.28], [-6.1, 5.22, 48.05], [-8.14, -0.85, 48.05], [-8.14, 5.22, 46.81], [-6.1, -0.85, 45.29], [-8.15, 5.21, 43.16], [-6.1, -0.85, 41.63], [-6.1, 5.21, 40.4], [-8.15, -0.85, 40.4], [-8.15, 5.21, 39.17], [-6.1, -0.85, 37.64], [-8.15, 5.21, 35.51], [-6.1, -0.85, 33.97], [-6.1, 5.21, 32.74], [-8.15, -0.85, 32.75], [-8.15, 5.22, 31.51], [-6.12, -0.85, 29.93], [-8.15, 1.18, 50.9], [-6.1, 3.19, 49.28], [-6.1, 1.18, 48.05], [-8.14, 3.19, 48.05], [-8.14, 1.18, 46.81], [-6.1, 3.19, 45.29], [-8.15, 1.17, 43.16], [-6.1, 3.19, 41.63], [-6.1, 1.17, 40.4], [-8.15, 3.19, 40.4], [-8.15, 1.17, 39.17], [-6.1, 3.19, 37.64], [-8.15, 1.17, 35.51], [-6.11, 3.19, 33.98], [-6.1, 1.17, 32.74], [-8.14, 3.19, 32.75], [-8.15, 1.17, 31.51], [-6.09, 3.2, 29.93]], "largest_force_eV_per_A": 0.005}, "run_times": ["structure search with the learned potential PET-MAD and D3 (249 atoms): 339 s on 16 vCPUs (AMD EPYC).", "r²SCAN+rVV10 potentials and edges of a bulk crystal in our DFT code, 2 runs (5 to 6 atoms): 4 to 14 s each on 16 vCPUs (AMD EPYC, Intel Xeon).", "HSE06 band edges of a bulk crystal in our DFT code, 2 runs (5 to 6 atoms): 6 to 7 s each on 16 vCPUs (AMD EPYC).", "r²SCAN+rVV10 relaxation of a slab in our DFT code, 3 runs (105 to 249 atoms): 66 to 2,386 s each on 16 vCPUs (AMD EPYC, Intel Xeon).", "r²SCAN+rVV10 single point of a slab in our DFT code (249 atoms): 395 s on 60 vCPUs (AMD EPYC).", "r²SCAN+rVV10 single point of a slab in our DFT code, 2 runs (105 to 144 atoms): 59 to 158 s each on 16 vCPUs (AMD EPYC)."]}